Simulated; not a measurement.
{"material": "P-3m1 HfSe₂(0001) on R-3m RbNdS₂(10-14)", "family": "junctions of semiconductors and insulators", "design": {"substrate": "RbNdS2", "film": "HfSe2", "fit": 1}, "method": "One abrupt interface between two stoichiometric slabs in vacuum, at 0 K, with the film strained to the substrate. Indices are on the axes of each space group's standard setting. Each crystal was relaxed beforehand in r²SCAN+rVV10 in VASP. The learned potential PET-MAD ranked its faces and endings, and with D3 chose the arrangement, and but for magnetic metals and some other magnets set the film's thinning and inner displacements and each slab's far face, which DFT holds as they are. r²SCAN+rVV10 in our DFT code (PAW, 480 eV, dipole correction) relaxed up to 6 Å on each side of the interface, and the same atoms of each slab alone, for up to three pairs of endings. The values are those of the pair with the highest work of separation less the cost of its two cuts, which is the potential's less what the bare slabs gain in DFT. Band edges are those of the unstrained bulk crystals in HSE06, plus any spin–orbit shift from r²SCAN in VASP, lined up by the atoms' potentials in each slab's middle, and followed to the interface along any field there.", "check_against_measurements": {"summary": "The valence offsets were compared with published measurements on 103 pairs, whatever face was measured, and the conduction offsets on 40, many of them derived from measured gaps. They were 0.91 and 0.93 eV off (root mean square). Half of the valence offsets were within 0.38 eV, but 19 missed by over 1 eV, and the worst by 3.9 eV. Sorted afterwards, those with a face that is said to be made neutral by a partly filled plane, or with a warning of a field, did no better than predicting no change, and those with a gap of over 6 eV were about 1.2 eV off. The work and the dipole are unchecked. About a fifth of the library was added after this comparison: most of its magnets, ordered alloys and semimetals, every crystal of over 24 atoms, and those with Pr, Nd or a noble gas.", "properties": {"valence offset": {"bar": "missed, with a mean error in a change of 0.92 eV, against a bar of 0.35 and 1.76 for predicting no change", "least_change_taken_as_resolved": "0.95 eV"}, "conduction offset": {"bar": "missed, with a mean error in a change of 0.70 eV, against a bar of 0.35 and 1.42 for predicting no change", "least_change_taken_as_resolved": "0.95 eV"}}}, "warnings": ["The 4f electrons of Nd are held in the core, as for a trivalent atom, by pslibrary's PAW files with an added f projector that was set by agreement with VASP.", "In real RbNdS₂, 4f levels can lie inside this gap, which may then be narrower, and neither code has them.", "Nothing tests how far the two crystals would react in time, or whether this interface could be grown. Other faces, endings or oxygen contents can give very different values."], "substrate": {"formula": "RbNdS2", "space_group": "R-3m", "lattice_lengths_A": [4.196, 4.196, 22.913], "face": "(10-14)", "cells_in_the_ending": 1, "outer_planes_before_relaxing": "RbNdS, S at 0.4 Å", "on_the_relaxed_bare_face": "each element's outermost atom lies at a depth of 0.0 Å for Rb, 0.1 Å for S and 0.4 Å for Nd", "hse06_gap_eV": 3.08, "r2scan_rvv10_gap_without_spin_orbit_coupling_eV": 2.53, "spin_orbit_coupling_included": true, "bare_ionisation_energy_eV": 5.21, "bare_electron_affinity_eV": 2.13}, "film": {"formula": "HfSe2", "space_group": "P-3m1", "lattice_lengths_A": [3.755, 3.755, 6.19], "face": "(0001)", "cells_in_the_ending": 1, "outer_planes_before_relaxing": "Se, Hf at 1.6 Å", "on_the_relaxed_bare_face": "each element's outermost atom lies at a depth of 0.0 Å for Se and 1.5 Å for Hf", "note": "The lattice lengths are the unstrained crystal's, and the bare levels the strained film's.", "hse06_gap_eV": 1.0, "r2scan_rvv10_gap_without_spin_orbit_coupling_eV": 0.78, "spin_orbit_coupling_included": true, "bare_ionisation_energy_eV": 5.95, "bare_electron_affinity_eV": 4.95}, "fit": "12 cells of HfSe₂(0001) on 4 of RbNdS₂(10-14), with [5-1-40] along [3-2-1-1], in 151.8 Å² and 240 atoms; the film is strained by +3.2% and +0.4% in the plane and −1.2% along its normal", "values": {"valence_offset_eV": -0.33, "conduction_offset_eV": -2.41, "work_of_separation_J_per_m2": 0.29, "shortest_distance_across_A": 3.41, "interface_dipole_eV": 0.41, "alignment": "staggered (type II), with the lower conduction edge in HfSe₂ and the higher valence edge in RbNdS₂"}, "standard_errors": {}, "definitions": {"valence_offset_eV": "The film's valence edge less the substrate's.", "conduction_offset_eV": "The film's conduction edge less the substrate's.", "work_of_separation_J_per_m2": "The energy to part the interface into two relaxed slabs, with the film still strained.", "shortest_distance_across_A": "The shortest distance between an atom of the substrate and one of the film.", "interface_dipole_eV": "How far joining raises the film's levels against the substrate's, from where a common vacuum level puts them."}, "search": ["the learned potential PET-MAD, with D3's dispersion, relaxed 32 placings, and has a work of separation of 0.43 J/m² for this one", "RbNdS₂ ends, before relaxing and in one cell of its face, in RbNdS, S at 0.4 Å", "HfSe₂ ends, before relaxing and in one cell of its face, in Se, Hf at 1.6 Å", "the potential has no spin, and was given La in place of Nd"], "other_endings": [], "bonding": "shortest distance across 3.41 Å (Se–Rb, the film's atom first); contacts within 1.17 times their covalent radii and 0.7 Å of both atoms' shortest: Se–Rb 4.6 per nm² at 3.41–3.86 Å, Se–Nd 0.7 per nm² at 3.49 Å", "structure": {"cell_A": [[4.196, 9.045, 0.0], [-12.587, 9.045, 0.0], [0.0, 0.0, 53.76]], "symbols": "S Rb Nd S S Rb Nd S S Rb Nd S S Rb Nd S S Rb Nd S S Rb Nd S S Rb Nd S S Rb Nd S S Rb Nd S S Rb Nd S S Rb Nd S S Rb Nd S S Rb Nd S S Rb Nd S S Rb Nd S S Rb Nd S S Rb Nd S S Rb Nd S S Rb Nd S S Rb Nd S S Rb Nd S S Rb Nd S S Rb Nd S S Rb Nd S Se Hf Se Se Hf Se Se Hf Se Se Hf Se Se Hf Se Se Hf Se Se Hf Se Se Hf Se Se Hf Se Se Hf Se Se Hf Se Se Hf Se Se Hf Se Se Hf Se Se Hf Se Se Hf Se Se Hf Se Se Hf Se Se Hf Se Se Hf Se Se Hf Se Se Hf Se Se Hf Se Se Hf Se Se Hf Se Se Hf Se Se Hf Se Se Hf Se Se Hf Se Se Hf Se Se Hf Se Se Hf Se Se Hf Se Se Hf Se Se Hf Se Se Hf Se Se Hf Se Se Hf Se Se Hf Se Se Hf Se Se Hf Se Se Hf Se Se Hf Se Se Hf Se Se Hf Se Se Hf Se Se Hf Se Se Hf Se", "substrate_atoms": 96, "positions_from_the_learned_potential_A": [[-8.39, 10.76, 6.63], [-10.48, 8.16, 6.64], [-6.29, 12.59, 6.94], [-4.19, 14.61, 6.99], [-6.29, 12.76, 9.74], [-4.19, 10.2, 9.89], [-4.2, 14.78, 9.87], [-10.49, 7.67, 10.07], [-8.39, 14.84, 12.81], [-6.29, 12.25, 13.02], [-10.49, 7.73, 13.02], [-4.2, 9.66, 13.22], [-10.49, 7.74, 15.88], [-4.2, 14.2, 16.09], [-4.2, 9.67, 16.09], [-6.29, 11.61, 16.29], [-8.38, 9.7, 18.99], [-6.28, 16.21, 19.19], [-6.3, 11.68, 19.26], [-4.2, 13.64, 19.38], [-6.29, 11.83, 22.08], [-8.37, 9.22, 22.65], [-4.19, 13.81, 22.27], [-6.28, 15.66, 22.31], [-4.19, 10.76, 6.63], [-6.29, 8.16, 6.64], [-2.1, 12.59, 6.94], [-4.19, 5.56, 6.99], [-2.1, 12.76, 9.74], [0.0, 10.2, 9.89], [-4.2, 5.73, 9.87], [-6.29, 7.67, 10.07], [-4.2, 14.84, 12.81], [-2.1, 12.25, 13.02], [-6.29, 7.73, 13.02], [-0.0, 9.66, 13.22], [-6.29, 7.74, 15.88], [-4.2, 5.15, 16.09], [0.0, 9.67, 16.09], [-2.1, 11.61, 16.29], [-4.2, 9.7, 18.98], [-6.29, 7.16, 19.19], [-2.09, 11.67, 19.25], [-4.19, 4.59, 19.34], [-2.08, 11.8, 22.06], [-4.2, 9.23, 22.39], [-4.19, 4.77, 22.23], [-6.28, 6.6, 22.33], [0.0, 1.72, 6.63], [2.1, 8.16, 6.64], [-10.49, 12.59, 6.94], [-8.39, 14.61, 6.99], [-10.49, 12.76, 9.74], [-8.39, 10.2, 9.89], [-8.39, 14.78, 9.87], [2.1, 7.67, 10.07], [0.0, 5.79, 12.81], [-10.49, 12.25, 13.02], [2.1, 7.73, 13.02], [-8.39, 9.66, 13.22], [2.1, 7.74, 15.88], [-8.39, 14.2, 16.09], [-8.39, 9.67, 16.09], [-10.49, 11.61, 16.29], [0.0, 0.65, 18.98], [2.1, 7.15, 19.21], [-10.49, 11.66, 19.28], [-8.4, 13.65, 19.39], [-10.49, 11.79, 22.09], [0.0, 0.18, 22.64], [-8.39, 13.81, 22.29], [2.09, 6.57, 22.37], [0.0, 10.76, 6.63], [-2.09, 8.16, 6.64], [-2.1, 3.55, 6.94], [0.0, 5.56, 6.99], [-2.1, 3.72, 9.74], [0.0, 1.15, 9.89], [-0.0, 5.73, 9.87], [-2.1, 7.67, 10.07], [-4.2, 5.79, 12.81], [-2.1, 3.21, 13.02], [-2.1, 7.73, 13.02], [-0.0, 0.62, 13.22], [-2.1, 7.74, 15.88], [0.0, 5.15, 16.09], [0.0, 0.63, 16.09], [-2.1, 2.57, 16.29], [0.0, 9.7, 18.98], [-2.08, 7.15, 19.16], [-2.09, 2.62, 19.25], [0.01, 4.59, 19.4], [-2.11, 2.75, 22.06], [0.01, 9.17, 22.43], [-0.01, 4.74, 22.3], [-2.1, 6.59, 22.31], [1.98, 9.93, 47.13], [-0.01, 0.62, 45.61], [-0.96, 2.63, 44.09], [1.96, 9.9, 40.99], [-0.03, 0.6, 39.47], [-0.98, 2.6, 37.94], [1.96, 9.9, 34.87], [-0.03, 0.6, 33.35], [-0.98, 2.6, 31.82], [1.92, 9.89, 28.72], [-0.08, 0.58, 27.23], [-0.99, 2.58, 25.65], [-1.86, 4.66, 47.13], [0.34, 4.39, 45.61], [-0.61, 6.39, 44.09], [-1.89, 4.63, 40.99], [0.32, 4.37, 39.47], [-0.63, 6.37, 37.94], [-1.89, 4.63, 34.87], [0.32, 4.37, 33.35], [-0.63, 6.37, 31.82], [-1.92, 4.6, 28.7], [0.3, 4.34, 27.21], [-0.64, 6.34, 25.65], [-1.51, 8.43, 47.13], [0.69, 8.16, 45.61], [-0.26, 10.16, 44.09], [-1.54, 8.4, 40.99], [0.67, 8.14, 39.47], [-0.28, 10.14, 37.94], [-1.54, 8.4, 34.87], [0.67, 8.14, 33.35], [-0.28, 10.14, 31.82], [-1.58, 8.37, 28.7], [0.64, 8.1, 27.22], [-0.32, 10.11, 25.68], [-1.16, 12.19, 47.13], [-3.16, 2.88, 45.61], [-4.1, 4.89, 44.09], [-1.19, 12.17, 40.99], [-3.18, 2.86, 39.47], [-4.13, 4.86, 37.94], [-1.19, 12.17, 34.87], [-3.18, 2.86, 33.35], [-4.13, 4.86, 31.82], [-1.22, 12.15, 28.68], [-3.2, 2.83, 27.19], [-4.17, 4.83, 25.63], [-5.01, 6.92, 47.13], [-2.81, 6.65, 45.61], [-3.75, 8.66, 44.09], [-5.04, 6.89, 40.99], [-2.83, 6.63, 39.47], [-3.78, 8.63, 37.94], [-5.04, 6.89, 34.87], [-2.83, 6.63, 33.35], [-3.78, 8.63, 31.82], [-5.07, 6.83, 28.69], [-2.85, 6.59, 27.18], [-3.83, 8.59, 25.69], [-4.66, 10.69, 47.13], [-2.46, 10.42, 45.61], [-3.4, 12.42, 44.09], [-4.69, 10.66, 40.99], [-2.48, 10.4, 39.47], [-3.43, 12.4, 37.94], [-4.69, 10.66, 34.87], [-2.48, 10.4, 33.35], [-3.43, 12.4, 31.82], [-4.73, 10.62, 28.72], [-2.54, 10.38, 27.2], [-3.5, 12.37, 25.63], [-4.31, 14.46, 47.13], [-6.31, 5.14, 45.61], [-7.25, 7.15, 44.09], [-4.34, 14.43, 40.99], [-6.33, 5.12, 39.47], [-7.27, 7.12, 37.94], [-4.34, 14.43, 34.87], [-6.33, 5.12, 33.35], [-7.27, 7.12, 31.82], [-4.38, 14.38, 28.72], [-6.41, 5.1, 27.19], [-7.34, 7.09, 25.68], [-8.16, 9.18, 47.13], [-5.96, 8.91, 45.61], [-6.9, 10.92, 44.09], [-8.18, 9.15, 40.99], [-5.98, 8.89, 39.47], [-6.92, 10.89, 37.94], [-8.18, 9.15, 34.87], [-5.98, 8.89, 33.35], [-6.92, 10.89, 31.82], [-8.24, 9.12, 28.74], [-6.04, 8.84, 27.23], [-6.97, 10.85, 25.68], [-7.81, 12.95, 47.13], [-5.61, 12.68, 45.61], [-6.55, 14.69, 44.09], [-7.83, 12.92, 40.99], [-5.63, 12.66, 39.47], [-6.57, 14.66, 37.94], [-7.83, 12.92, 34.87], [-5.63, 12.66, 33.35], [-6.57, 14.66, 31.82], [-7.88, 12.88, 28.74], [-5.7, 12.61, 27.23], [-6.63, 14.62, 25.69], [-7.46, 16.72, 47.13], [-9.45, 7.4, 45.61], [-10.4, 9.41, 44.09], [-7.48, 16.69, 40.99], [-9.47, 7.38, 39.47], [-10.42, 9.38, 37.94], [-7.48, 16.69, 34.87], [-9.47, 7.38, 33.35], [-10.42, 9.38, 31.82], [-7.52, 16.67, 28.75], [-9.52, 7.34, 27.23], [-10.46, 9.35, 25.67], [-11.3, 11.44, 47.13], [-9.1, 11.17, 45.61], [-10.05, 13.18, 44.09], [-11.33, 11.41, 40.99], [-9.12, 11.15, 39.47], [-10.07, 13.15, 37.94], [-11.33, 11.41, 34.87], [-9.12, 11.15, 33.35], [-10.07, 13.15, 31.82], [-11.36, 11.39, 28.73], [-9.17, 11.12, 27.22], [-10.09, 13.14, 25.66], [1.63, 6.16, 47.13], [-8.75, 14.94, 45.61], [2.89, 7.9, 44.09], [1.61, 6.14, 40.99], [-8.77, 14.92, 39.47], [2.87, 7.87, 37.94], [1.61, 6.14, 34.87], [-8.77, 14.92, 33.35], [2.87, 7.87, 31.82], [1.57, 6.11, 28.74], [-8.81, 14.9, 27.25], [2.83, 7.85, 25.7]], "relaxed_positions_A": [[-8.39, 10.76, 6.63], [-10.48, 8.16, 6.64], [-6.29, 12.59, 6.94], [-4.19, 14.61, 6.99], [-6.29, 12.76, 9.74], [-4.19, 10.2, 9.89], [-4.2, 14.78, 9.87], [-10.49, 7.67, 10.07], [-8.39, 14.84, 12.81], [-6.29, 12.25, 13.02], [-10.49, 7.73, 13.02], [-4.2, 9.66, 13.22], [-10.49, 7.74, 15.88], [-4.2, 14.2, 16.09], [-4.2, 9.67, 16.09], [-6.29, 11.61, 16.29], [-8.39, 9.7, 18.98], [-6.29, 16.2, 19.16], [-6.3, 11.61, 19.18], [-4.19, 13.59, 19.32], [-6.29, 11.76, 22.03], [-8.38, 9.16, 22.53], [-4.18, 13.7, 22.06], [-6.28, 15.54, 22.37], [-4.19, 10.76, 6.63], [-6.29, 8.16, 6.64], [-2.1, 12.59, 6.94], [-4.19, 5.56, 6.99], [-2.1, 12.76, 9.74], [0.0, 10.2, 9.89], [-4.2, 5.73, 9.87], [-6.29, 7.67, 10.07], [-4.2, 14.84, 12.81], [-2.1, 12.25, 13.02], [-6.29, 7.73, 13.02], [0.0, 9.66, 13.22], [-6.29, 7.74, 15.88], [-4.2, 5.15, 16.09], [0.0, 9.67, 16.09], [-2.1, 11.61, 16.29], [-4.19, 9.7, 18.96], [-6.3, 7.15, 19.16], [-2.09, 11.62, 19.17], [-4.19, 4.54, 19.32], [-2.09, 11.74, 22.01], [-4.2, 9.16, 22.3], [-4.19, 4.66, 22.09], [-6.29, 6.49, 22.38], [0.0, 1.72, 6.63], [2.1, 8.16, 6.64], [-10.49, 12.59, 6.94], [-8.39, 14.61, 6.99], [-10.49, 12.76, 9.74], [-8.39, 10.2, 9.89], [-8.39, 14.78, 9.87], [2.1, 7.67, 10.07], [0.0, 5.79, 12.81], [-10.49, 12.25, 13.02], [2.1, 7.73, 13.02], [-8.39, 9.66, 13.22], [2.1, 7.74, 15.88], [-8.39, 14.2, 16.09], [-8.39, 9.67, 16.09], [-10.49, 11.61, 16.29], [-0.0, 0.65, 18.98], [2.1, 7.15, 19.17], [-10.49, 11.6, 19.19], [-8.39, 13.59, 19.32], [-10.49, 11.74, 22.03], [0.01, 0.12, 22.49], [-8.4, 13.71, 22.06], [2.09, 6.48, 22.4], [0.0, 10.76, 6.63], [-2.09, 8.16, 6.64], [-2.1, 3.55, 6.94], [0.0, 5.56, 6.99], [-2.1, 3.72, 9.74], [0.0, 1.15, 9.89], [-0.0, 5.73, 9.87], [-2.1, 7.67, 10.07], [-4.2, 5.79, 12.81], [-2.1, 3.21, 13.02], [-2.1, 7.73, 13.02], [0.0, 0.62, 13.22], [-2.1, 7.74, 15.88], [0.0, 5.15, 16.09], [0.0, 0.63, 16.09], [-2.1, 2.57, 16.29], [0.0, 9.7, 18.97], [-2.1, 7.14, 19.14], [-2.1, 2.57, 19.18], [0.0, 4.54, 19.33], [-2.1, 2.69, 22.02], [0.01, 9.11, 22.34], [-0.01, 4.66, 22.07], [-2.1, 6.49, 22.36], [1.98, 9.94, 47.08], [-0.01, 0.63, 45.56], [-0.96, 2.63, 44.04], [1.96, 9.91, 40.94], [-0.03, 0.61, 39.42], [-0.98, 2.61, 37.89], [1.96, 9.91, 34.83], [-0.03, 0.61, 33.3], [-0.98, 2.61, 31.78], [1.9, 9.89, 28.67], [-0.08, 0.57, 27.17], [-1.0, 2.57, 25.61], [-1.86, 4.67, 47.08], [0.34, 4.4, 45.56], [-0.61, 6.4, 44.04], [-1.89, 4.64, 40.94], [0.32, 4.38, 39.42], [-0.63, 6.38, 37.89], [-1.89, 4.64, 34.83], [0.32, 4.38, 33.3], [-0.63, 6.38, 31.78], [-1.93, 4.6, 28.65], [0.29, 4.35, 27.14], [-0.65, 6.34, 25.6], [-1.51, 8.43, 47.08], [0.69, 8.17, 45.56], [-0.26, 10.17, 44.04], [-1.54, 8.4, 40.94], [0.67, 8.14, 39.42], [-0.28, 10.14, 37.89], [-1.54, 8.4, 34.83], [0.67, 8.14, 33.3], [-0.28, 10.14, 31.78], [-1.59, 8.37, 28.66], [0.64, 8.09, 27.15], [-0.33, 10.11, 25.63], [-1.16, 12.2, 47.08], [-3.16, 2.89, 45.56], [-4.1, 4.9, 44.04], [-1.19, 12.17, 40.94], [-3.18, 2.87, 39.42], [-4.13, 4.87, 37.89], [-1.19, 12.17, 34.83], [-3.18, 2.87, 33.3], [-4.13, 4.87, 31.78], [-1.23, 12.15, 28.65], [-3.21, 2.83, 27.13], [-4.17, 4.83, 25.57], [-5.01, 6.93, 47.08], [-2.81, 6.66, 45.56], [-3.75, 8.66, 44.04], [-5.04, 6.9, 40.94], [-2.83, 6.64, 39.42], [-3.78, 8.64, 37.89], [-5.04, 6.9, 34.83], [-2.83, 6.64, 33.3], [-3.78, 8.64, 31.78], [-5.07, 6.84, 28.66], [-2.85, 6.59, 27.13], [-3.83, 8.6, 25.64], [-4.66, 10.7, 47.08], [-2.46, 10.43, 45.56], [-3.4, 12.43, 44.04], [-4.69, 10.67, 40.94], [-2.48, 10.41, 39.42], [-3.43, 12.41, 37.89], [-4.69, 10.67, 34.83], [-2.48, 10.41, 33.3], [-3.43, 12.41, 31.78], [-4.73, 10.63, 28.69], [-2.54, 10.38, 27.15], [-3.49, 12.38, 25.59], [-4.31, 14.46, 47.08], [-6.31, 5.15, 45.56], [-7.25, 7.16, 44.04], [-4.34, 14.43, 40.94], [-6.33, 5.13, 39.42], [-7.27, 7.13, 37.89], [-4.34, 14.43, 34.83], [-6.33, 5.13, 33.3], [-7.27, 7.13, 31.78], [-4.37, 14.38, 28.69], [-6.39, 5.1, 27.13], [-7.32, 7.11, 25.63], [-8.16, 9.19, 47.08], [-5.96, 8.92, 45.56], [-6.9, 10.93, 44.04], [-8.18, 9.16, 40.94], [-5.98, 8.9, 39.42], [-6.92, 10.9, 37.89], [-8.18, 9.16, 34.83], [-5.98, 8.9, 33.3], [-6.92, 10.9, 31.78], [-8.24, 9.12, 28.71], [-6.05, 8.85, 27.18], [-6.97, 10.86, 25.63], [-7.81, 12.96, 47.08], [-5.61, 12.69, 45.56], [-6.55, 14.69, 44.04], [-7.83, 12.93, 40.94], [-5.63, 12.67, 39.42], [-6.57, 14.67, 37.89], [-7.83, 12.93, 34.83], [-5.63, 12.67, 33.3], [-6.57, 14.67, 31.78], [-7.88, 12.88, 28.7], [-5.69, 12.64, 27.16], [-6.62, 14.63, 25.65], [-7.46, 16.73, 47.08], [-9.45, 7.41, 45.56], [-10.4, 9.42, 44.04], [-7.48, 16.7, 40.94], [-9.47, 7.39, 39.42], [-10.42, 9.39, 37.89], [-7.48, 16.7, 34.83], [-9.47, 7.39, 33.3], [-10.42, 9.39, 31.78], [-7.52, 16.67, 28.7], [-9.52, 7.34, 27.17], [-10.46, 9.35, 25.63], [-11.3, 11.45, 47.08], [-9.1, 11.18, 45.56], [-10.05, 13.19, 44.04], [-11.33, 11.42, 40.94], [-9.12, 11.16, 39.42], [-10.07, 13.16, 37.89], [-11.33, 11.42, 34.83], [-9.12, 11.16, 33.3], [-10.07, 13.16, 31.78], [-11.38, 11.39, 28.69], [-9.17, 11.13, 27.17], [-10.09, 13.13, 25.62], [1.63, 6.17, 47.08], [-8.75, 14.95, 45.56], [2.89, 7.91, 44.04], [1.61, 6.14, 40.94], [-8.77, 14.93, 39.42], [2.87, 7.88, 37.89], [1.61, 6.14, 34.83], [-8.77, 14.93, 33.3], [2.87, 7.88, 31.78], [1.57, 6.1, 28.69], [-8.8, 14.89, 27.18], [2.83, 7.84, 25.64]], "largest_force_eV_per_A": 0.024}, "run_times": ["structure search with the learned potential PET-MAD and D3 (240 atoms): 314 s on 16 vCPUs (AMD EPYC).", "r²SCAN+rVV10 potentials and edges of a bulk crystal in our DFT code, 2 runs (3 to 4 atoms): 3 to 6 s each on 16 vCPUs (AMD EPYC).", "HSE06 band edges of a bulk crystal in our DFT code (4 atoms): 14 s on 16 vCPUs (AMD EPYC).", "HSE06 band edges of a bulk crystal in our DFT code (3 atoms): 6 s on 16 vCPUs (AMD EPYC).", "r²SCAN+rVV10 relaxation of a slab in our DFT code, 3 runs (96 to 240 atoms): 135 to 2,795 s each on 16 vCPUs (AMD EPYC, Intel Xeon).", "r²SCAN+rVV10 single point of a slab in our DFT code, 3 runs (96 to 240 atoms): 45 to 908 s each on 16 vCPUs (AMD EPYC)."]}